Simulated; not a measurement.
{"formula": "Zr2Co3Cu4", "space_group": "Fmmm", "property": "magnetocrystalline anisotropy and orbital moments", "method": {"name": "r²SCAN with spin–orbit coupling, in the projected form, by second variation, summed by tetrahedra, without the spins' canting", "program": "dft", "known_error": "On 20 ferromagnetic metals in our tests, given their measured structures and orders, it had the measured easy direction for 16 and the anisotropy constant within a factor of two for 10, but another order can reverse its sign. r²SCAN has no unique form for spins that can tilt. On 60 random magnets with small cells, in the DFT code but with smearing, older PAW data and coarser k-meshes, the spin–orbit part in its multicollinear form, which we trust less, differed from the projected form's by a median of 21%, and had the other sign for 6."}, "notes": ["The anisotropy field is 2K/M, the magnetic hardness is √(K/μ₀M²), and the bound on the energy product is for a coercivity as large as that field.", "The anisotropy is for 0 K, and includes the dipolar energy. We haven't tested the orbital moments against measurements.", "An element's sites are numbered as they come in the structure.", "The remaining notes are on the crystal's structure and ground state.", "r²SCAN can give a metal moments that are too large, or that the real one lacks, and can choose the wrong order."], "structure": {"cell": {"a": 4.674, "b": 8.236, "c": 12.566}, "sites": [["Zr", "8i", 0, 0, 0.3741], ["Co", "4a", 0, 0, 0], ["Co", "8e", 0.25, 0.25, 0], ["Cu", "16m", 0, 0.1627, 0.1739]], "relaxed_in": "r²SCAN", "starting_structure": "a guess, made by putting other elements into another crystal's structure, and relaxing or resizing it with learned potentials"}, "values": {"anisotropy_constant_MJ_per_m3": 0.076, "anisotropy_energy_meV_per_magnetic_atom": 0.019, "easy_axis": "c", "hard_axis": "a", "direction_is_clear_of_the_k_point_error": true, "anisotropy_field_T": 0.55, "magnetic_hardness_parameter": 0.88, "bound_on_the_energy_product_kJ_per_m3": 24, "spin_magnetisation_T": 0.35, "orbital_moments_μB": {"spins along c": {"Zr": 0.0, "Co1": 0.059, "Co2": 0.058}, "spins along b": {"Zr": -0.006, "Co1": 0.063, "Co2": 0.059}}}, "ground_state": {"method": "r²SCAN", "program": "dft", "energy_above_hull_meV_per_atom": 0, "magnetic_order": "ferromagnetic"}, "notes_on_the_results": {"notes": ["Spin–orbit coupling is added to the collinear state by second variation. In r²SCAN the spin moments within atomic spheres are Zr −0.17, Co1 1.54, Co2 1.57 μB.", "The easiest direction is c. Spins along b cost 0.0190 meV per magnetic atom more, and along a, the hardest, 0.0263. The barrier between the first two is K = 0.076 MJ/m³, to within about 0.019 from the k-points and how they are summed.", "In meV per magnetic atom, the energy along b less that along c is made of +0.049 from spin–orbit coupling in second variation with smearing, +0.001 from removing the smearing and −0.031 from the dipolar fields between the atoms (without a sample's shape). Half the change in each element's spin–orbit energy is Zr −0.014, Co +0.063, Cu −0.002. That splits what two elements cause together equally between them, and would add up to the first part if second order were exact.", "Orbital moments are means over a site's atoms, projected on orthogonalised (Löwdin) atomic orbitals, in second variation, and positive where parallel to the atom's spin.", "The dipolar part is summed over the spin density of the run without spin–orbit coupling. It leaves out each atom's field on itself, taking an atom to be all the points that lie nearest to it. With touching spheres as the atoms, it would be −0.030 meV per magnetic atom, in place of −0.031.", "In its projected form, r²SCAN sees the spin density only along the direction that is being tested, so a tilt of the spins away from that direction has no exchange field. Symmetry lets the spins cant when they lie along some of these directions. The projected form leaves out the energy of that canting, which can exceed the whole anisotropy, and reverse its sign.", "The finest k-mesh has 2,592 points. The directions' energies are summed on it by tetrahedra, which have no smearing but converge more slowly with the k-mesh. The density, the spin and orbital moments and the elements' shares have a Gaussian smearing of 0.1 eV. The PAW data and the cutoff, of 561 eV, are the defaults of the DFT code."]}, "run_times": {"this_property": ["r²SCAN single point (9 atoms, 324 k-points, spin-polarised): 31 s on 4 vCPUs (Intel Xeon).", "NumPy and SciPy, dipolar sum over the spin density: 5 s on 4 vCPUs (Intel Xeon).", "r²SCAN single point with force-theorem magnetic anisotropy, continued from the converged state (9 atoms, 324 k-points, 2,592-point k-mesh for the non-self-consistent bands, spin-polarised): 4.2 min on 4 vCPUs (Intel Xeon).", "Together these used 19 vCPU-minutes."]}}